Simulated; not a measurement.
{"material": "I4₁/amd ThSiO₄(100) on Fm-3m KBr(110)", "family": "junctions of semiconductors and insulators", "design": {"substrate": "KBr", "film": "ThSiO4", "fit": 1}, "method": "One abrupt interface between two stoichiometric slabs in vacuum, at 0 K, with the film strained to the substrate. Indices are on the axes of each space group's standard setting. Each crystal was relaxed beforehand in r²SCAN+rVV10 in VASP. The learned potential PET-MAD ranked its faces and endings, and with D3 chose the arrangement, and but for magnetic metals and some other magnets set the film's thinning and inner displacements and each slab's far face, which DFT holds as they are. r²SCAN+rVV10 in our DFT code (PAW, 480 eV, dipole correction) relaxed up to 6 Å on each side of the interface, and the same atoms of each slab alone, for up to three pairs of endings. The values are those of the pair with the highest work of separation less the cost of its two cuts, which is the potential's less what the bare slabs gain in DFT. Band edges are those of the unstrained bulk crystals in HSE06, plus any spin–orbit shift from r²SCAN in VASP, lined up by the atoms' potentials in each slab's middle, and followed to the interface along any field there.", "check_against_measurements": {"summary": "The valence offsets were compared with published measurements on 103 pairs, whatever face was measured, and the conduction offsets on 40, many of them derived from measured gaps. They were 0.91 and 0.93 eV off (root mean square). Half of the valence offsets were within 0.38 eV, but 19 missed by over 1 eV, and the worst by 3.9 eV. Sorted afterwards, those with a face that is said to be made neutral by a partly filled plane, or with a warning of a field, did no better than predicting no change, and those with a gap of over 6 eV were about 1.2 eV off. The work and the dipole are unchecked. About a fifth of the library was added after this comparison: most of its magnets, ordered alloys and semimetals, every crystal of over 24 atoms, and those with Pr, Nd or a noble gas.", "properties": {"valence offset": {"bar": "missed, with a mean error in a change of 0.92 eV, against a bar of 0.35 and 1.76 for predicting no change", "least_change_taken_as_resolved": "0.95 eV"}, "conduction offset": {"bar": "missed, with a mean error in a change of 0.70 eV, against a bar of 0.35 and 1.42 for predicting no change", "least_change_taken_as_resolved": "0.95 eV"}}}, "known_limit": "Our DFT code often warns that a k-mesh, which is shifted off Γ, lacks the crystal's symmetry. For 107 bulk crystals with that warning, the HSE06 gaps were within 0.1 eV of VASP's. Its effect on the slabs is untested.", "warnings": ["Nothing tests how far the two crystals would react in time, or whether this interface could be grown. Other faces, endings or oxygen contents can give very different values."], "substrate": {"formula": "KBr", "space_group": "Fm-3m", "lattice_lengths_A": [6.545, 6.545, 6.545], "face": "(110)", "cells_in_the_ending": 1, "outer_planes_before_relaxing": "KBr, KBr at 2.3 Å", "on_the_relaxed_bare_face": "each element's outermost atom lies at a depth of 0.0 Å for Br and 0.1 Å for K", "hse06_gap_eV": 5.52, "r2scan_rvv10_gap_without_spin_orbit_coupling_eV": 5.05, "spin_orbit_coupling_included": true, "bare_ionisation_energy_eV": 6.5, "bare_electron_affinity_eV": 0.98}, "film": {"formula": "ThSiO4", "space_group": "I4_1/amd", "lattice_lengths_A": [7.125, 7.125, 6.331], "face": "(100)", "cells_in_the_ending": 1, "outer_planes_before_relaxing": "O₂, Th₂Si₂O₄ at 1.3 Å, O₂ at 2.5 Å", "on_the_relaxed_bare_face": "each element's outermost atom lies at a depth of 0.0 Å for O, 1.1 Å for Si and 1.2 Å for Th", "note": "The lattice lengths are the unstrained crystal's, and the bare levels the strained film's.", "hse06_gap_eV": 6.8, "r2scan_rvv10_gap_without_spin_orbit_coupling_eV": 5.6, "spin_orbit_coupling_included": true, "bare_ionisation_energy_eV": 8.15, "bare_electron_affinity_eV": 1.34}, "fit": "2 cells of ThSiO₄(100) on 3 of KBr(110), with [001] along [001], in 90.9 Å² and 192 atoms; the film is strained by +3.4% and −2.6% in the plane and −0.8% along its normal", "values": {"valence_offset_eV": -0.45, "conduction_offset_eV": 0.83, "work_of_separation_J_per_m2": 0.9, "shortest_distance_across_A": 2.44, "interface_dipole_eV": 1.2, "alignment": "straddling (type I), with the lower conduction edge in KBr and the higher valence edge in KBr"}, "standard_errors": {}, "definitions": {"valence_offset_eV": "The film's valence edge less the substrate's.", "conduction_offset_eV": "The film's conduction edge less the substrate's.", "work_of_separation_J_per_m2": "The energy to part the interface into two relaxed slabs, with the film still strained.", "shortest_distance_across_A": "The shortest distance between an atom of the substrate and one of the film.", "interface_dipole_eV": "How far joining raises the film's levels against the substrate's, from where a common vacuum level puts them."}, "search": ["the learned potential PET-MAD, with D3's dispersion, relaxed 32 placings, and has a work of separation of 0.90 J/m² for this one", "KBr ends, before relaxing and in one cell of its face, in KBr, KBr at 2.3 Å", "ThSiO₄ ends, before relaxing and in one cell of its face, in O₂, Th₂Si₂O₄ at 1.3 Å, O₂ at 2.5 Å"], "other_endings": [], "bonding": "shortest distance across 2.44 Å (O–K, the film's atom first); contacts within 1.17 times their covalent radii and 0.7 Å of both atoms' shortest: O–K 5.5 per nm² at 2.44–2.79 Å, Th–Br 3.3 per nm² at 3.17–3.31 Å", "structure": {"cell_A": [[0.0, 6.545, 0.0], [-13.885, 0.0, 0.0], [0.0, 0.0, 51.2]], "symbols": "K Br K Br K Br K Br K Br K Br K Br K Br K Br K Br K Br K Br K Br K Br K Br K Br K Br K Br K Br K Br K Br K Br K Br K Br O O Th Th Si Si O O O O O O O O Th Th Si Si O O O O O O O O Th Th Si Si O O O O O O O O Th Th Si Si O O O O O O O O Th Th Si Si O O O O O O O O Th Th Si Si O O O O O O O O Th Th Si Si O O O O O O O O Th Th Si Si O O O O O O O O Th Th Si Si O O O O O O O O Th Th Si Si O O O O O O O O Th Th Si Si O O O O O O O O Th Th Si Si O O O O O O", "substrate_atoms": 48, "positions_from_the_learned_potential_A": [[-6.95, 3.27, 6.6], [-6.93, 6.54, 6.54], [-4.62, 0.0, 8.77], [-9.26, 3.27, 8.81], [-6.94, 3.27, 11.14], [-6.94, 0.0, 11.14], [-9.26, 0.0, 13.45], [-4.63, 3.27, 13.45], [-6.94, 3.27, 15.76], [-6.94, 0.0, 15.76], [-9.26, 0.0, 18.08], [-9.26, 3.27, 18.08], [-6.95, 3.2, 20.42], [-6.93, 6.47, 20.28], [-8.94, 6.46, 22.74], [-9.28, 3.19, 22.89], [-2.32, 3.27, 6.6], [-2.3, 6.54, 6.54], [-13.88, 0.0, 8.77], [-4.63, 3.27, 8.81], [-2.31, 3.27, 11.14], [-2.31, 0.0, 11.14], [-4.63, 0.0, 13.45], [-0.0, 3.27, 13.45], [-2.31, 3.27, 15.76], [-2.31, 0.0, 15.76], [-4.63, 0.0, 18.08], [-4.63, 3.27, 18.08], [-2.36, 3.33, 20.45], [-2.43, 0.05, 20.37], [-4.91, 6.47, 22.75], [-4.63, 3.2, 22.91], [-11.58, 3.27, 6.6], [-11.56, 6.54, 6.54], [-9.25, 0.0, 8.77], [-0.0, 3.27, 8.81], [-11.57, 3.27, 11.14], [-11.57, 0.0, 11.14], [0.0, 0.0, 13.45], [-9.26, 3.27, 13.45], [-11.57, 3.27, 15.76], [-11.57, 0.0, 15.76], [0.0, 0.0, 18.08], [0.0, 3.27, 18.08], [-11.53, 3.33, 20.44], [-11.45, 0.05, 20.38], [-0.0, 0.26, 22.37], [-0.0, 3.51, 22.76], [-10.37, 2.96, 44.66], [-13.84, 3.65, 44.66], [-13.84, 5.61, 43.49], [-10.37, 1.0, 43.49], [-10.37, 4.13, 43.56], [-13.85, 2.48, 43.57], [-11.6, 5.24, 43.58], [-12.62, 1.37, 43.58], [-9.15, 5.24, 43.58], [-8.13, 1.37, 43.59], [-13.85, 3.48, 42.21], [-10.37, 3.13, 42.21], [-13.85, 6.28, 41.26], [-10.38, 0.32, 41.26], [-10.38, 2.51, 39.99], [-13.85, 4.1, 39.99], [-13.85, 0.82, 40.01], [-10.38, 5.79, 40.01], [-8.15, 1.89, 39.99], [-9.14, 4.71, 39.99], [-12.61, 1.89, 40.0], [-11.62, 4.71, 40.0], [-10.38, 0.29, 38.75], [-13.85, 6.32, 38.75], [-10.39, 3.05, 37.72], [-13.85, 3.56, 37.72], [-13.85, 5.76, 36.47], [-10.38, 0.85, 36.47], [-10.38, 4.11, 36.47], [-13.85, 2.5, 36.47], [-11.62, 5.18, 36.46], [-12.62, 1.43, 36.47], [-9.14, 5.19, 36.47], [-8.15, 1.42, 36.47], [-13.85, 3.56, 35.21], [-10.38, 3.05, 35.21], [-13.86, 6.32, 34.19], [-10.38, 0.28, 34.19], [-10.38, 2.49, 32.93], [-13.85, 4.12, 32.93], [-13.85, 0.84, 32.93], [-10.38, 5.77, 32.93], [-8.15, 1.91, 32.93], [-9.14, 4.7, 32.93], [-12.62, 1.92, 32.94], [-11.62, 4.69, 32.93], [-10.38, 0.29, 31.68], [-13.85, 6.32, 31.68], [-10.39, 3.05, 30.65], [-13.85, 3.56, 30.65], [-13.85, 5.76, 29.42], [-10.39, 0.84, 29.42], [-10.38, 4.1, 29.38], [-13.85, 2.51, 29.39], [-11.62, 5.17, 29.4], [-12.61, 1.44, 29.41], [-9.14, 5.17, 29.4], [-8.15, 1.44, 29.39], [-13.86, 3.58, 28.14], [-10.38, 3.02, 28.14], [-13.85, 6.37, 27.22], [-10.41, 0.26, 27.2], [-10.38, 2.38, 25.88], [-13.85, 4.22, 25.88], [-13.85, 0.86, 25.94], [-10.39, 5.75, 25.92], [-8.13, 1.94, 25.89], [-9.13, 4.69, 25.94], [-12.62, 1.96, 25.9], [-11.59, 4.63, 25.87], [-10.41, 0.3, 24.74], [-6.91, 6.31, 24.65], [-3.43, 2.96, 44.66], [-6.9, 3.65, 44.66], [-6.9, 5.61, 43.49], [-3.43, 1.0, 43.49], [-3.43, 4.13, 43.56], [-6.9, 2.48, 43.57], [-4.65, 5.24, 43.58], [-5.68, 1.37, 43.58], [-2.21, 5.24, 43.58], [-1.18, 1.37, 43.59], [-6.91, 3.48, 42.21], [-3.43, 3.13, 42.21], [-6.91, 6.28, 41.26], [-3.44, 0.32, 41.26], [-3.44, 2.51, 39.99], [-6.91, 4.1, 39.99], [-6.91, 0.82, 40.01], [-3.44, 5.79, 40.01], [-1.21, 1.89, 39.99], [-2.2, 4.71, 39.99], [-5.67, 1.89, 40.0], [-4.68, 4.71, 40.0], [-3.44, 0.29, 38.75], [-6.91, 6.32, 38.75], [-3.45, 3.05, 37.72], [-6.91, 3.56, 37.72], [-6.91, 5.76, 36.47], [-3.44, 0.85, 36.47], [-3.44, 4.11, 36.47], [-6.91, 2.5, 36.47], [-4.68, 5.18, 36.46], [-5.67, 1.43, 36.47], [-2.2, 5.19, 36.47], [-1.21, 1.42, 36.47], [-6.91, 3.56, 35.21], [-3.44, 3.05, 35.21], [-6.92, 6.32, 34.19], [-3.44, 0.28, 34.19], [-3.44, 2.49, 32.93], [-6.91, 4.12, 32.93], [-6.91, 0.84, 32.93], [-3.44, 5.77, 32.93], [-1.2, 1.91, 32.93], [-2.2, 4.7, 32.93], [-5.67, 1.92, 32.94], [-4.68, 4.69, 32.93], [-3.44, 0.29, 31.68], [-6.91, 6.32, 31.68], [-3.45, 3.05, 30.65], [-6.91, 3.56, 30.65], [-6.91, 5.78, 29.41], [-3.43, 0.84, 29.42], [-3.45, 4.1, 29.38], [-6.91, 2.51, 29.39], [-4.69, 5.17, 29.39], [-5.67, 1.43, 29.39], [-2.21, 5.17, 29.4], [-1.21, 1.44, 29.41], [-6.91, 3.59, 28.14], [-3.45, 3.02, 28.14], [-6.92, 6.32, 27.15], [-3.41, 0.26, 27.2], [-3.44, 2.39, 25.88], [-6.91, 4.2, 25.91], [-6.91, 0.83, 25.87], [-3.43, 5.76, 25.91], [-1.2, 1.96, 25.9], [-2.23, 4.63, 25.87], [-5.68, 1.93, 25.91], [-4.69, 4.69, 25.95], [-3.42, 0.31, 24.73], [-13.85, 6.3, 24.77]], "relaxed_positions_A": [[-6.95, 3.27, 6.6], [-6.93, 6.54, 6.54], [-4.62, 0.0, 8.77], [-9.26, 3.27, 8.81], [-6.94, 3.27, 11.14], [-6.94, 0.0, 11.14], [-9.26, 0.0, 13.45], [-4.63, 3.27, 13.45], [-6.94, 3.27, 15.76], [-6.94, 0.0, 15.76], [-9.26, 0.0, 18.08], [-9.26, 3.27, 18.08], [-6.94, 3.2, 20.42], [-6.93, 6.48, 20.27], [-8.95, 6.47, 22.73], [-9.22, 3.21, 22.91], [-2.32, 3.27, 6.6], [-2.3, 6.54, 6.54], [-13.88, 0.0, 8.77], [-4.63, 3.27, 8.81], [-2.31, 3.27, 11.14], [-2.31, 0.0, 11.14], [-4.63, 0.0, 13.45], [0.0, 3.27, 13.45], [-2.31, 3.27, 15.76], [-2.31, 0.0, 15.76], [-4.63, 0.0, 18.08], [-4.63, 3.27, 18.08], [-2.37, 3.33, 20.47], [-2.43, 0.05, 20.36], [-4.91, 6.48, 22.74], [-4.66, 3.22, 22.91], [-11.58, 3.27, 6.6], [-11.56, 6.54, 6.54], [-9.25, 0.0, 8.77], [-0.0, 3.27, 8.81], [-11.57, 3.27, 11.14], [-11.57, 0.0, 11.14], [0.0, 0.0, 13.45], [-9.26, 3.27, 13.45], [-11.57, 3.27, 15.76], [-11.57, 0.0, 15.76], [0.0, 0.0, 18.08], [0.0, 3.27, 18.08], [-11.52, 3.32, 20.47], [-11.46, 0.04, 20.36], [-0.01, 0.22, 22.37], [-0.01, 3.47, 22.8], [-10.37, 2.96, 44.68], [-13.84, 3.65, 44.68], [-13.84, 5.61, 43.5], [-10.37, 1.0, 43.5], [-10.37, 4.13, 43.58], [-13.84, 2.48, 43.58], [-11.59, 5.24, 43.6], [-12.62, 1.37, 43.59], [-9.15, 5.24, 43.6], [-8.12, 1.37, 43.6], [-13.85, 3.48, 42.23], [-10.37, 3.13, 42.22], [-13.85, 6.28, 41.27], [-10.38, 0.32, 41.27], [-10.38, 2.51, 40.0], [-13.85, 4.1, 40.0], [-13.85, 0.82, 40.03], [-10.38, 5.79, 40.03], [-8.15, 1.89, 40.01], [-9.14, 4.71, 40.0], [-12.61, 1.89, 40.01], [-11.62, 4.71, 40.01], [-10.38, 0.29, 38.76], [-13.85, 6.32, 38.76], [-10.39, 3.05, 37.74], [-13.85, 3.56, 37.74], [-13.85, 5.76, 36.48], [-10.38, 0.85, 36.48], [-10.38, 4.11, 36.48], [-13.85, 2.5, 36.48], [-11.62, 5.18, 36.48], [-12.61, 1.43, 36.48], [-9.14, 5.19, 36.49], [-8.15, 1.42, 36.48], [-13.85, 3.56, 35.23], [-10.38, 3.05, 35.23], [-13.86, 6.32, 34.2], [-10.38, 0.28, 34.2], [-10.38, 2.49, 32.95], [-13.85, 4.12, 32.95], [-13.85, 0.83, 32.95], [-10.38, 5.77, 32.95], [-8.15, 1.91, 32.94], [-9.14, 4.7, 32.94], [-12.61, 1.92, 32.95], [-11.62, 4.69, 32.95], [-10.38, 0.29, 31.69], [-13.85, 6.32, 31.69], [-10.39, 3.05, 30.67], [-13.85, 3.56, 30.67], [-13.85, 5.76, 29.43], [-10.39, 0.84, 29.43], [-10.38, 4.09, 29.39], [-13.85, 2.51, 29.4], [-11.62, 5.16, 29.4], [-12.61, 1.44, 29.41], [-9.14, 5.16, 29.41], [-8.15, 1.44, 29.4], [-13.86, 3.58, 28.15], [-10.38, 3.02, 28.14], [-13.85, 6.39, 27.22], [-10.41, 0.24, 27.19], [-10.38, 2.37, 25.87], [-13.85, 4.24, 25.87], [-13.85, 0.88, 25.93], [-10.39, 5.75, 25.91], [-8.14, 1.93, 25.88], [-9.13, 4.69, 25.92], [-12.62, 1.97, 25.89], [-11.59, 4.62, 25.85], [-10.41, 0.31, 24.73], [-6.91, 6.3, 24.64], [-3.43, 2.96, 44.68], [-6.9, 3.65, 44.68], [-6.9, 5.61, 43.5], [-3.43, 1.0, 43.5], [-3.43, 4.13, 43.58], [-6.9, 2.48, 43.58], [-4.65, 5.24, 43.6], [-5.68, 1.37, 43.59], [-2.21, 5.24, 43.6], [-1.18, 1.37, 43.6], [-6.91, 3.48, 42.23], [-3.43, 3.13, 42.22], [-6.91, 6.28, 41.27], [-3.44, 0.32, 41.27], [-3.44, 2.51, 40.0], [-6.9, 4.1, 40.0], [-6.91, 0.82, 40.03], [-3.43, 5.79, 40.03], [-1.21, 1.89, 40.01], [-2.2, 4.71, 40.0], [-5.67, 1.89, 40.01], [-4.68, 4.71, 40.01], [-3.44, 0.29, 38.76], [-6.91, 6.32, 38.76], [-3.44, 3.05, 37.74], [-6.91, 3.56, 37.74], [-6.91, 5.76, 36.48], [-3.44, 0.85, 36.48], [-3.44, 4.11, 36.48], [-6.91, 2.5, 36.48], [-4.67, 5.18, 36.48], [-5.67, 1.43, 36.48], [-2.2, 5.19, 36.49], [-1.2, 1.42, 36.48], [-6.91, 3.56, 35.23], [-3.44, 3.05, 35.23], [-6.92, 6.32, 34.2], [-3.44, 0.28, 34.2], [-3.43, 2.49, 32.95], [-6.91, 4.12, 32.95], [-6.91, 0.83, 32.95], [-3.44, 5.77, 32.95], [-1.2, 1.91, 32.94], [-2.2, 4.7, 32.94], [-5.67, 1.92, 32.95], [-4.67, 4.69, 32.95], [-3.44, 0.29, 31.69], [-6.91, 6.32, 31.69], [-3.44, 3.05, 30.67], [-6.91, 3.56, 30.67], [-6.91, 5.77, 29.42], [-3.44, 0.84, 29.43], [-3.45, 4.09, 29.39], [-6.91, 2.52, 29.39], [-4.69, 5.17, 29.4], [-5.67, 1.44, 29.39], [-2.21, 5.16, 29.41], [-1.21, 1.44, 29.42], [-6.91, 3.58, 28.13], [-3.45, 3.02, 28.14], [-6.91, 6.32, 27.14], [-3.41, 0.24, 27.19], [-3.44, 2.37, 25.87], [-6.91, 4.21, 25.88], [-6.91, 0.83, 25.86], [-3.43, 5.75, 25.9], [-1.2, 1.97, 25.89], [-2.23, 4.63, 25.85], [-5.69, 1.93, 25.89], [-4.69, 4.69, 25.93], [-3.42, 0.31, 24.72], [-13.85, 6.31, 24.77]], "largest_force_eV_per_A": 0.03}, "run_times": ["structure search with the learned potential PET-MAD and D3 (192 atoms): 771 s on 16 vCPUs (AMD EPYC).", "r²SCAN+rVV10 potentials and edges of a bulk crystal in our DFT code, 2 runs (2 to 12 atoms): 4 to 6 s each on 16 vCPUs (AMD EPYC).", "HSE06 band edges of a bulk crystal in our DFT code, 2 runs (2 to 12 atoms): 11 to 13 s each on 16 vCPUs (AMD EPYC, Intel Xeon).", "r²SCAN+rVV10 relaxation of a slab in our DFT code, 3 runs (48 to 192 atoms): 46 to 345 s each on 16 vCPUs (AMD EPYC, Intel Xeon).", "r²SCAN+rVV10 single point of a slab in our DFT code, 3 runs (48 to 192 atoms): 54 to 219 s each on 16 vCPUs (AMD EPYC, Intel Xeon)."]}